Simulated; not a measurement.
{"formula": "K2SnS4", "space_group": "C2/m", "property": "effective masses", "method": {"name": "r²SCAN+rVV10 without spin–orbit coupling or phonons, as the bare bands' conductivity masses, averaged over each edge's carriers at 300 K", "program": "The DFT code and BoltzTraP2 26.3.1", "known_error": "In our tests against HSE06 with spin–orbit coupling, r²SCAN's mean masses were 8% off for the electrons of 12 semiconductors and 13% off for the holes of nine, which were mostly too light."}, "notes": ["A carrier's mass is the harmonic mean over directions.", "The distance to the next band is the least at one k-point, among the states within 0.1 eV of the edge.", "Coordinates of k are in the reciprocal axes of the conventional cell.", "The remaining notes are on the crystal's structure and ground state.", "The gap in r²SCAN+rVV10 is typically 20 to 30% too narrow, by our tests."], "values": {"electron_mass_mₑ": 0.84, "electron_masses_by_direction_mₑ": {"along b": 0.46, "at 14° from c": 0.92, "at 14° from the normal to the bc plane": 3.4}, "electron_density_of_states_mass_mₑ": 1.5, "effective_density_of_conduction_states_at_300_K_per_cm3": 4.4e+19, "conduction_bottom_at": "near k = (0.12, 0, 0.03)", "distance_to_the_next_conduction_band_eV": 0.22, "hole_mass_mₑ": 0.97, "hole_masses_by_direction_mₑ": {"along b": 0.34, "at 14° from a": 8.4, "at 14° from the normal to the ab plane": 11}, "hole_density_of_states_mass_mₑ": 2.5, "effective_density_of_valence_states_at_300_K_per_cm3": 9.9e+19, "valence_top_at": "zone-boundary point k = (1, 0, 0)", "distance_to_the_next_valence_band_eV": 0.32}, "structure": {"cell": {"a": 14.456, "b": 7.167, "c": 9.325, "beta": 123.24}, "sites": [["K", "4i", 0.0843, 0, 0.3473], ["K", "4i", 0.3485, 0, 0.206], ["Sn", "4i", 0.3307, 0, 0.7738], ["S", "4i", 0.1615, 0, 0.7487], ["S", "4i", 0.369, 0, 0.5626], ["S", "8j", 0.08, 0.2362, 0.0259]], "relaxed_in": "r²SCAN+rVV10", "starting_structure": "a guess, made by putting other elements into a known structure and scaling its cell"}, "ground_state": {"method": "r²SCAN+rVV10", "program": "dft", "energy_above_hull_meV_per_atom": 53, "magnetic_order": "none"}, "run_times": {"this_property": ["r²SCAN+rVV10 single point with band energies, 5 runs (14 atoms, 30 k-points): from 5 s (bands at 44 k-points) to 12 s (bands at 320 k-points) on 16 vCPUs (AMD EPYC), summing to 45 s.", "r²SCAN+rVV10 single point with band energies (14 atoms, 30 k-points, bands at 1 k-point): 5 s on 4 vCPUs (AMD EPYC).", "BoltzTraP2, band interpolation and Boltzmann transport (14 atoms, 5 bands, 478 irreducible k-points): 5 s on 4 vCPUs (AMD EPYC).", "Together these used 13 vCPU-minutes."]}}